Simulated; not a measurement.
{"formula": "MgTi2In2", "space_group": "P4/mbm", "property": "magnetocrystalline anisotropy and orbital moments", "method": {"name": "r²SCAN with spin–orbit coupling, in the projected form, by second variation, summed by tetrahedra, without the spins' canting", "program": "dft", "known_error": "On 20 ferromagnetic metals in our tests, given their measured structures and orders, it had the measured easy direction for 16 and the anisotropy constant within a factor of two for 10, but another order can reverse its sign. r²SCAN has no unique form for spins that can tilt. On 60 random magnets with small cells, in the DFT code but with smearing, older PAW data and coarser k-meshes, the spin–orbit part in its multicollinear form, which we trust less, differed from the projected form's by a median of 21%, and had the other sign for 6."}, "notes": ["In the calculated order, spins are opposed in all of the Ti–Ti pairs at 3.51 Å and in none at 3.65 Å. The real crystal's pattern can be another.", "The anisotropy is for 0 K, and includes the dipolar energy. We haven't tested the orbital moments against measurements.", "The remaining notes are on the crystal's structure and ground state.", "r²SCAN can give a metal moments that are too large, or that the real one lacks, and can choose the wrong order."], "caution": "The crystal's structure or ground state is in some doubt; see the notes after the results.", "structure": {"cell": {"a": 7.701, "c": 3.509}, "sites": [["Mg", "2a", 0, 0, 0], ["Ti", "4h", 0.1674, 0.6674, 0.5], ["In", "4g", 0.3664, 0.8664, 0]], "relaxed_in": "r²SCAN", "starting_structure": "a guess, made by putting other elements into a structure that a learned potential had relaxed, and scaling its cell"}, "values": {"anisotropy_constant_MJ_per_m3": -0.42, "anisotropy_energy_meV_per_magnetic_atom": -0.14, "easy_plane_at_right_angles_to": "c", "direction_is_clear_of_the_k_point_error": true, "orbital_moments_μB": {"spins along c": {"Ti": -0.03}, "spins along a": {"Ti": -0.043}}}, "ground_state": {"method": "r²SCAN", "program": "dft", "energy_above_hull_meV_per_atom": 167, "magnetic_order": "antiferromagnetic"}, "notes_on_the_results": {"notes": ["Spin–orbit coupling is added to the collinear state by second variation. In r²SCAN the spin moments within atomic spheres are Ti ±1.15 μB.", "The spins lie in the plane at right angles to c. Along c they cost 0.136 meV per magnetic atom more, so K = −0.42 MJ/m³, to within about 0.01 from the k-points and how they are summed.", "In meV per magnetic atom, the energy along a less that along c is made of −0.123 from spin–orbit coupling in second variation with smearing, −0.008 from removing the smearing and −0.005 from the dipolar fields between the atoms (without a sample's shape). Half the change in each element's spin–orbit energy is Mg +0.000, Ti −0.048, In −0.071. That splits what two elements cause together equally between them, and would add up to the first part if second order were exact.", "Orbital moments are means over a site's atoms, projected on orthogonalised (Löwdin) atomic orbitals, in second variation, and positive where parallel to the atom's spin.", "The dipolar part is summed over the spin density of the run without spin–orbit coupling. It leaves out each atom's field on itself, taking an atom to be all the points that lie nearest to it.", "In its projected form, r²SCAN sees the spin density only along the direction that is being tested, so a tilt of the spins away from that direction has no exchange field. Symmetry lets the spins cant when they lie along some of these directions. The projected form leaves out the energy of that canting, which can exceed the whole anisotropy, and reverse its sign.", "The finest k-mesh has 864 points. The directions' energies are summed on it by tetrahedra, which have no smearing but converge more slowly with the k-mesh. The density, the spin and orbital moments and the elements' shares have a Gaussian smearing of 0.1 eV. The PAW data and the cutoff, of 396 eV, are the defaults of the DFT code.", "The remaining notes are on the crystal's structure and ground state.", "The crystal's relaxation moved far from the starting structure."]}, "run_times": {"this_property": ["r²SCAN single point (20 atoms, 108 k-points, spin-polarised): 3.9 min on 8 vCPUs (Intel Xeon).", "NumPy and SciPy, dipolar sum over the spin density: 48 s on 8 vCPUs (Intel Xeon).", "r²SCAN single point with force-theorem magnetic anisotropy, continued from the converged state (20 atoms, 108 k-points, 864-point k-mesh for the non-self-consistent bands, spin-polarised): 8.8 min on 8 vCPUs (Intel Xeon).", "Together these used 1.8 vCPU-hours."]}}